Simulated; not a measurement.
{"formula": "GdCo2SiC", "space_group": "Cmcm", "property": "Bader charges", "method": {"name": "r²SCAN, with Bader's analysis of the density", "program": "our DFT code", "known_error": "In our tests on over 100 crystals, our DFT code's and VASP's mean charges of an element differed by 0.01 e in the median, and by about 0.3 e at most, in perchlorates, where our DFT code's match a calculation with all the electrons."}, "notes": ["A Bader charge is not an oxidation state: in a salt it's usually smaller, and in an alloy it also counts how the atoms share the space.", "Our own script averages the atoms' charges, and gives any maximum of the density on a bond between two like atoms of a non-metal or metalloid to those atoms.", "Electrons between the atoms, as in an electride, count as an atom's unless the density has a maximum there.", "The remaining notes are on the crystal's structure and ground state.", "r²SCAN can choose the wrong magnetic order in a metal."], "structure": {"cell": {"a": 3.745, "b": 10.427, "c": 6.684}, "sites": [["Gd", "4c", 0, 0.4469, 0.25], ["Co", "8f", 0, 0.1637, 0.0567], ["Si", "4c", 0, 0.7268, 0.25], ["C", "4a", 0, 0, 0]], "relaxed_in": "r²SCAN", "starting_structure": "a guess, made by putting other elements into another crystal's structure, and relaxing or resizing it with learned potentials"}, "values": {"mean_charges_e": {"Gd": 1.67, "Co": -0.18, "Si": -0.11, "C": -1.2}, "mean_basin_volumes_Å3": {"Gd": 14.9, "Co": 12.3, "Si": 14.2, "C": 11.5}}, "ground_state": {"method": "r²SCAN", "program": "our DFT code", "energy_above_hull_meV_per_atom": 0, "magnetic_order": "antiferromagnetic"}, "run_times": {"this_property": ["Our DFT code, r²SCAN single point with Bader charges (10 atoms, 800 k-points, spin-polarised): 1.8 min on 16 vCPUs (Intel Xeon)."]}}